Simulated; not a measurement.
{"formula": "Ba2AlSe4", "space_group": "P2_1/c", "property": "orbital make-up of the electronic states", "method": {"name": "r²SCAN+rVV10, with Löwdin's projections of the states", "program": "our DFT code", "known_error": "In our tests on 61 crystals, our DFT code and VASP agreed within 0.05 eV on a centre and 1 point on a share nine times in ten, but another choice of orbitals often changes a share by 10 to 60% of itself, and typically moves a centre by 0.1 eV, or by 0.3 for an early metal's d and 0.7 for a metal's p."}, "notes": ["Our DFT code projects the states on free atoms' orbitals, made orthogonal by Löwdin's method, and our own script averages over energy, so counts and shares are approximate.", "A shell's centre is the mean energy of the middle 80% of its filled states, over all its element's atoms, and its marks are the means around their 10% and 90% points. Its count includes its share of the bonds, so a formally empty shell has one too.", "Energies are from the valence-band top, and states are counted down to −17 eV. A shell may have gaps between its marks, so its centre is a mean and needn't be a level. Weight in a distant band can pull a mark far out, and the centre too.", "The shares of the highest filled and the lowest empty state are means over any states that are degenerate with them. Those within 0.3 eV can differ, since a flatter band nearby can outweigh that state.", "The rest of the states lies in shells that aren't named, such as most elements' outer s, or in no orbital, as between the atoms. Most metals' empty p shells aren't projected on, so their neighbours' counts and shares take in part of that weight.", "The empty d shell of Ba is projected on for the shares, and not for the counts.", "The d shell of Ba is wide enough to take in part of the neighbours' states, so its weight in the filled states can be too high.", "These states are calculated without spin–orbit coupling, which would split Ba 5p and Se 4p.", "The remaining notes are on the crystal's structure and ground state.", "The gap in r²SCAN+rVV10 is typically 20 to 30% too narrow, by our tests."], "structure": {"cell": {"a": 13.246, "b": 6.435, "c": 20.542, "beta": 104.23}, "sites": [["Ba", "4e", 0.0269, 0.2309, 0.1879], ["Ba", "4e", 0.1176, 0.2353, 0.4612], ["Ba", "4e", 0.3532, 0.7424, 0.4512], ["Ba", "4e", 0.3952, 0.2342, 0.2867], ["Al", "4e", 0.1958, 0.6836, 0.6001], ["Al", "4e", 0.384, 0.1794, 0.5983], ["Se", "4e", 0.0823, 0.7254, 0.166], ["Se", "4e", 0.1094, 0.7336, 0.4834], ["Se", "4e", 0.1878, 0.0476, 0.3258], ["Se", "4e", 0.1881, 0.0807, 0.825], ["Se", "4e", 0.2294, 0.1844, 0.126], ["Se", "4e", 0.3695, 0.689, 0.1162], ["Se", "4e", 0.3848, 0.2451, 0.4859], ["Se", "4e", 0.4601, 0.7336, 0.3224]], "relaxed_in": "r²SCAN+rVV10", "starting_structure": "a guess, made by putting other elements into another crystal's structure, and relaxing or resizing it with learned potentials"}, "values": {"filled_shells": {"Ba 5p": {"electrons_per_atom": 6.0, "centre_eV": -12.44, "lower_mark_eV": -13.1, "upper_mark_eV": -11.5}, "Al 3p": {"electrons_per_atom": 1.7, "centre_eV": null, "lower_mark_eV": null, "upper_mark_eV": -1.9}, "Se 4p": {"electrons_per_atom": 5.0, "centre_eV": -1.88, "lower_mark_eV": -4.1, "upper_mark_eV": -0.6}}, "shares_within_0.3_eV_of_the_valence_band_top_percent": {"Se 4p": 88, "Ba 5d": 8, "Al 3p": 1, "the rest": 3}, "shares_within_0.3_eV_of_the_conduction_band_bottom_percent": {"Se 4p": 69, "Ba 5d": 16, "the rest": 14}, "shares_of_the_highest_filled_state_percent": {"Se 4p": 90, "Ba 5d": 6, "the rest": 3}, "shares_of_the_lowest_empty_state_percent": {"Se 4p": 67, "Ba 5d": 17, "Al 3p": 1, "the rest": 15}}, "ground_state": {"method": "r²SCAN+rVV10", "program": "our DFT code", "energy_above_hull_meV_per_atom": 0, "magnetic_order": "none"}, "notes_on_the_results": {"notes": ["Part of Al 3p lies far down, among the s bands, which pull its lower mark down to −12.9 eV, and can pull its centre too, which comes out at −5.81 eV, so neither is given as a value.", "The highest energy at which Ba 5p holds most of the states is −11.92 eV, with no empty range between that and the next filled states."]}, "run_times": {"this_property": ["Our DFT code, r²SCAN+rVV10 single point with density of states, 2 runs (56 atoms, 36 k-points, 135-point k-mesh for the density of states): 28 to 40 min each on 16 vCPUs (Intel Xeon).", "Of these, the runs added for the analysis of the shells (methods run: r²SCAN+rVV10) used 11 vCPU-hours.", "Of these, the runs added for the analysis of the band edges (methods run: r²SCAN+rVV10) used 7.4 vCPU-hours.", "A calculation may also rest on runs that weren't added for it."]}}